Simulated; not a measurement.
{"formula": "Ac3Re2O10", "space_group": "C2/m", "property": "a calculation that gave no result", "of": {"calculation": "a fit to the energies of spin orders", "settings": {"transition": "Néel"}}, "method": {"name": "a fit to the energies of spin orders, for the crystal as relaxed in r²SCAN", "program": "The DFT code for the ground state"}, "notes": ["The remaining notes are on the crystal's structure and ground state.", "r²SCAN can choose the wrong magnetic order, or give one to a crystal that really has none."], "caution": "The crystal's structure or ground state is in some doubt; see the notes after the results.", "structure": {"cell": {"a": 8.1, "b": 8.084, "c": 7.252, "beta": 116.04}, "sites": [["Ac", "2a", 0, 0, 0], ["Ac", "4h", 0, 0.2579, 0.5], ["Re", "4i", 0.3658, 0, 0.8266], ["O", "4i", 0.1014, 0, 0.7226], ["O", "4i", 0.3223, 0, 0.5314], ["O", "4i", 0.3604, 0, 0.0976], ["O", "8j", 0.1345, 0.2706, 0.2092]], "relaxed_in": "r²SCAN", "starting_structure": "a guess, made by putting other elements into another crystal's structure, and relaxing or resizing it with learned potentials"}, "ground_state": {"method": "r²SCAN", "program": "dft", "energy_above_hull_meV_per_atom": 0, "magnetic_order": "antiferromagnetic"}, "notes_on_the_results": {"notes": ["The calculation in r²SCAN gave no ordering temperature. The couplings were to be fitted to the energies of collinear orders. 16 runs were made, in cells of up to 30 atoms, of which 6 are left out, for moments that changed their sizes or directions. The k-meshes have 48 to 100 points. That leaves too few to fix the couplings, so there are no values. Spins that turn over or change size with their order don't follow a Heisenberg model.", "The remaining notes are on the crystal's structure and ground state.", "In r²SCAN, a gap as narrow as this crystal's is often half the real one, or less."]}, "run_times": {"this_calculation": ["r²SCAN single point, 22 runs (spin-polarised): from 22 s to 83 s (both of those: 30 atoms, 48 k-points) on 16 vCPUs, summing to 17 min."]}}